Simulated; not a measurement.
{"property": "local vibrational modes of a defect", "host": "crystalline InGaZnO₄, with Ga and Zn ordered in rows", "formula": "InGaZnO4", "defect": "Mg on a site of Zn paired with an interstitial O", "symbol": "Mg_Zn–O_i", "charge": "+2", "space_group_of_the_host": "P2/m", "series": ["Local modes of an interstitial O paired with another defect, in crystalline InGaZnO₄, with Ga and Zn ordered in rows", "Local modes of Mg_Zn–O_i in crystalline InGaZnO₄, with Ga and Zn ordered in rows, by charge", "Local modes of Mg_Zn–O_i(+2) across hosts"], "method": "Every value is calculated by DFT, and not measured, in the plane-wave PAW program VASP 6.6.1, and is in the meta-GGA r²SCAN unless it's under another method's name. The cell has 84 sites, on the lattice of r²SCAN in our DFT code, with one mean-value k-point, a cutoff of 500 eV and the PAW files Ga_d_GW, In_d, Mg, O_GW_new and Zn_GW. Its charge has a uniform background, and its forces no correction for that. Each run began with a rough one in PBEsol, from neutral atoms, whose mismatch in charge can set off a BRMIX warning there. The form and spin that it starts from were the lowest at this charge in HSE06, in a search of many sites, shapes and spins in our DFT code, on an earlier build, in which this charge is stable for some Fermi levels. That leaves out states whose carrier spreads into the host's bands. Such a search misses a lower form in about 4% of cases. r²SCAN relaxed that start, and moved each light atom (O#2 and Mg#1) by ±0.02 Å along three axes. The other force constants began as the perfect supercell's in r²SCAN, with guessed springs for new bonds. Those that a local mode needs were then calculated, by further moves along it, until at least 95% of it lay along calculated moves. That analysis is by our own code. To compare methods, the screened hybrid HSE06 and the GGAs PBEsol and RPBE were each set to relax the defect in that cell, and to move it there along the highest of those modes, up to three (only the highest of a degenerate set), allowing for a small change in their shape. All keep that one lattice. Each method's own would change its values. There is no dispersion term, spin–orbit coupling, temperature or zero-point expansion of the lattice.", "lab_check": "For modes of heavier atoms, r²SCAN passed a check against 45 measured lines in semiconductors, with none in an oxide. It found no mode for one. Its harmonic values of the rest were 2.0% off on average and 9% at worst, and its changes between defects in one host were 8% off, with the right sign in 269 of the 270 that were over 3%. HSE06 was about 2% off, and PBEsol and RPBE 3 to 4% too low. Over both H and heavier atoms, 45 isotope shifts were 4.6% off. Most of the measured lines were read in abstracts, reviews and tables, and no mode in a gap of the host's bands was among them.", "known_error": "In 95 defects in oxides, nitrides and other crystals with wide gaps, a cell of about twice this size changed local modes by 0.5% on average and 2.6% at most, but for one that relaxed otherwise. A 2×2×2 k-mesh changed those of about 120 defects by 0.2% on average and 3% at most. Harder PAW files at 950 eV changed 115 defects' modes by 0.5% on average and 7% at most. Moving every atom changed three defects' by at most 0.2%. A mode near a band's edge can count as local in one cell and not in another, and one can be missed if it's weakly localised, above all in a gap, or if it lies mostly on a displaced neighbour. Under 1,000 cm⁻¹ HSE06's values, which come from its forces, are now and then rough. ", "definitions": "A local mode here lies outside the perfect crystal's phonon bands (over 1% above their top, or in a gap and 2.5% clear of them), and has at least 30% of its kinetic energy on the light atoms and their neighbours. The defect's other atoms may have modes of their own, which are given apart, and only where they were calculated and lie over 2% above the bands. The point group is that of the atoms within about 3 Å of the defect, to 0.05 Å. Modes that it makes degenerate are given as one, at their mean, since the cell's shape and its k-points can split them, and can lower the point group too. Wavenumbers are harmonic unless they're called anharmonic, and are for each element's commonest isotope. Whether a mode shows in infrared absorption or Raman scattering isn't calculated. A light atom's force constants and own wavenumbers are with every other atom held, along its three principal axes, and aren't lines of a spectrum. Its quartiles are those of the wavenumbers among which its kinetic energy along that axis is shared once all atoms move. Inside the host's bands these are rough, since they rest mostly on the perfect crystal's force constants, and are no sharp lines. A small v is a vacancy.", "notes": ["In the search this charge was not stable in r²SCAN, so it may not occur in equilibrium.", "In the run with a net spin of 2 μB the energy stopped changing before the density was self-consistent, so that energy is rough."], "structure_in_r²SCAN": {"shape": "One Mg lies 0.44 Å from a 5-fold site of Zn, with 6 O at 1.92 to 2.37 Å. One O lies between the sites, with 2 O at 1.45 to 1.50 Å, 1 In at 2.28 Å and 1 Mg at 2.37 Å. Those two atoms are 2.37 Å apart. Of the host's other atoms, these have drawn together: In–O from 3.38 to 2.43 Å. Of the host's other atoms, these have drawn apart: In–O from 2.17 to 2.99 Å.", "point_group": "C1", "atoms_Å": {"Mg#1": "0.000 0.000 0.000", "O#2": "1.421 -0.238 -1.886", "O#3": "-0.001 -0.007 -2.017", "O#4": "1.729 -0.857 -0.549", "O#5": "0.241 1.898 0.108", "O#6": "-1.540 -1.142 -0.004", "O#7": "0.336 -0.088 1.949", "In#8": "2.021 -1.200 -3.865"}, "largest_force_left_eV/Å": 0.008}, "electrons_in_r²SCAN": {"net_spin_μB": 0, "least_gap_within_one_spin_at_the_k_point_eV": 2.6, "energies_of_other_net_spins_above_it_unrelaxed_eV": {"2 μB": 2.75}}, "top_of_the_host's_phonon_bands_in_r²SCAN": "697 cm⁻¹, from the force constants of a perfect cell of 168 sites. Those lack the long-range field of the longest longitudinal optical waves, which may lie higher, or in a gap. Without that field a gap among the optical bands can also close, and a mode in it then isn't listed.", "local_modes": [{"r²SCAN_wavenumber_cm⁻¹": 868, "degeneracy": 1, "lies": "24% above the host's phonon bands", "shares_of_its_kinetic_energy": {"O#2": 0.58, "O#3": 0.29, "O#4": 0.12}, "moves_for_a_longest_of_1": {"Mg#1": "-0.01 0.00 0.05", "O#2": "0.83 0.03 -0.56", "O#3": "-0.70 0.03 0.11", "O#4": "-0.16 -0.15 0.40"}, "changes_of_bonds_with_those_moves": {"O#2–O#3": 1.44, "O#2–O#4": 0.72, "O#2–In#8": -0.7, "Mg#1–O#2": 0.98, "Mg#1–O#4": -0.17}, "isotopes_in_r²SCAN": [{"change": "¹⁸O in place of ¹⁶O at O#2", "wavenumber_cm⁻¹": 840, "shift_cm⁻¹": -28.1}, {"change": "¹⁸O in place of ¹⁶O at O#3", "wavenumber_cm⁻¹": 855, "shift_cm⁻¹": -13.6}], "by_method_cm⁻¹": {"r²SCAN": 868, "HSE06": 979, "PBEsol": 842, "RPBE": 838}, "methods'_range_as_%_of_their_mean": 16.0}], "light_atoms_in_r²SCAN": [{"atom": "O#2", "neighbours_Å": {"O#3": 1.447, "O#4": 1.505, "In#8": 2.281, "Mg#1": 2.374}, "principal_axes": [{"axis": "-0.77 -0.05 0.64", "force_constant_eV/Å²": 28.5, "own_wavenumber_cm⁻¹": 696, "quartiles_cm⁻¹": [330, 870, 870]}, {"axis": "0.62 -0.33 0.71", "force_constant_eV/Å²": 16.6, "own_wavenumber_cm⁻¹": 531, "quartiles_cm⁻¹": [270, 570, 680]}, {"axis": "-0.18 -0.94 -0.28", "force_constant_eV/Å²": 5.87, "own_wavenumber_cm⁻¹": 316, "quartiles_cm⁻¹": [260, 310, 370]}]}, {"atom": "Mg#1", "neighbours_Å": {"O#5": 1.917, "O#6": 1.917, "O#7": 1.979, "O#4": 2.007, "O#3": 2.017, "O#2": 2.374}, "principal_axes": [{"axis": "0.54 0.83 0.14", "force_constant_eV/Å²": 19.5, "own_wavenumber_cm⁻¹": 470, "quartiles_cm⁻¹": [330, 380, 630]}, {"axis": "0.40 -0.10 -0.91", "force_constant_eV/Å²": 16.8, "own_wavenumber_cm⁻¹": 437, "quartiles_cm⁻¹": [310, 420, 540]}, {"axis": "0.74 -0.55 0.38", "force_constant_eV/Å²": 11.6, "own_wavenumber_cm⁻¹": 363, "quartiles_cm⁻¹": [240, 300, 470]}]}], "bonds_by_method_Å": {"O#2–O#3": {"r²SCAN": 1.447, "HSE06": 1.418, "PBEsol": 1.441, "RPBE": 1.444}, "mean from Mg#1 to O#5, O#6 and O#7": {"r²SCAN": 1.938, "HSE06": 1.939, "PBEsol": 1.944, "RPBE": 1.934}}, "host_crystal": {"primitive_cell_Å": ["6.6346 0.0248 0.0275", "-1.6479 2.8543 0.0000", "1.6985 0.9806 8.6074"], "supercell_matrices": {"84 sites": [[1, 2, -1], [0, -2, -1], [-1, 2, 0]]}}, "run_times": ["r²SCAN relaxation, force constants and local modes, in VASP, in the small cell (85 atoms): 12,220 s on 16 vCPUs (AMD EPYC).", "HSE06 relaxation and displacements, in VASP, in the small cell (85 atoms): 4,053 s on 32 vCPUs (AMD EPYC).", "PBEsol relaxation and displacements, in VASP, in the small cell (85 atoms): 630 s on 16 vCPUs (AMD EPYC).", "RPBE relaxation and displacements, in VASP, in the small cell (85 atoms): 1,092 s on 16 vCPUs (AMD EPYC).", "r²SCAN single point at another spin, in VASP, in the small cell (85 atoms): 2,043 s on 16 vCPUs (AMD EPYC)."]}